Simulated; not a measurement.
{"material": "Fm-3m RbBr(100) on F-43m GaP(100)", "family": "junctions of semiconductors and insulators", "design": {"substrate": "GaP", "film": "RbBr", "fit": 1}, "method": "One abrupt interface between two stoichiometric slabs in vacuum, at 0 K, with the film strained to the substrate. Indices are on the axes of each space group's standard setting. Each crystal was relaxed beforehand in r²SCAN+rVV10 in VASP. The learned potential PET-MAD ranked its faces and endings, and with D3 chose the arrangement, and but for magnetic metals and some other magnets set the film's thinning and inner displacements and each slab's far face, which DFT holds as they are. r²SCAN+rVV10 in our DFT code (PAW, 480 eV, dipole correction) relaxed up to 6 Å on each side of the interface, and the same atoms of each slab alone, for up to three pairs of endings. The values are those of the pair with the highest work of separation less the cost of its two cuts, which is the potential's less what the bare slabs gain in DFT. Band edges are those of the unstrained bulk crystals in HSE06, plus any spin–orbit shift from r²SCAN in VASP, lined up by the atoms' potentials in each slab's middle, and followed to the interface along any field there.", "check_against_measurements": {"summary": "The valence offsets were compared with published measurements on 103 pairs, whatever face was measured, and the conduction offsets on 40, many of them derived from measured gaps. They were 0.91 and 0.93 eV off (root mean square). Half of the valence offsets were within 0.38 eV, but 19 missed by over 1 eV, and the worst by 3.9 eV. Sorted afterwards, those with a face that is said to be made neutral by a partly filled plane, or with a warning of a field, did no better than predicting no change, and those with a gap of over 6 eV were about 1.2 eV off. The work and the dipole are unchecked. About a fifth of the library was added after this comparison: most of its magnets, ordered alloys and semimetals, every crystal of over 24 atoms, and those with Pr, Nd or a noble gas.", "properties": {"valence offset": {"bar": "missed, with a mean error in a change of 0.92 eV, against a bar of 0.35 and 1.76 for predicting no change", "least_change_taken_as_resolved": "0.95 eV"}, "conduction offset": {"bar": "missed, with a mean error in a change of 0.70 eV, against a bar of 0.35 and 1.42 for predicting no change", "least_change_taken_as_resolved": "0.95 eV"}}}, "known_limit": "Our DFT code often warns that a k-mesh, which is shifted off Γ, lacks the crystal's symmetry. For 107 bulk crystals with that warning, the HSE06 gaps were within 0.1 eV of VASP's. Its effect on the slabs is untested.", "warnings": ["Nothing tests how far the two crystals would react in time, or whether this interface could be grown. Other faces, endings or oxygen contents can give very different values."], "caution": "Some of these results are doubtful; see the notes after them.", "substrate": {"formula": "GaP", "space_group": "F-43m", "lattice_lengths_A": [5.434, 5.434, 5.434], "face": "(100)", "cells_in_the_ending": 2, "outer_planes_before_relaxing": "Ga, P₂ at 1.4 Å, Ga₂ at 2.7 Å", "on_the_relaxed_bare_face": "each element's outermost atom lies at a depth of 0.0 Å for Ga and 0.2 Å for P", "hse06_gap_eV": 2.21, "r2scan_rvv10_gap_without_spin_orbit_coupling_eV": 1.79, "spin_orbit_coupling_included": true, "bare_ionisation_energy_eV": 5.3, "bare_electron_affinity_eV": 3.08}, "film": {"formula": "RbBr", "space_group": "Fm-3m", "lattice_lengths_A": [6.857, 6.857, 6.857], "face": "(100)", "cells_in_the_ending": 1, "outer_planes_before_relaxing": "RbBr, RbBr at 3.4 Å", "on_the_relaxed_bare_face": "each element's outermost atom lies at a depth of 0.0 Å for Br and 0.0 Å for Rb", "note": "The lattice lengths are the unstrained crystal's, and the bare levels the strained film's.", "hse06_gap_eV": 5.36, "r2scan_rvv10_gap_without_spin_orbit_coupling_eV": 4.85, "spin_orbit_coupling_included": true, "bare_ionisation_energy_eV": 6.36, "bare_electron_affinity_eV": 1.0}, "fit": "5 cells of RbBr(100) on 8 of GaP(100), with [031] along [001], in 118.1 Å² and 172 atoms; the film is strained by +0.3% and +0.3% in the plane and +0.2% along its normal", "values": {"valence_offset_eV": -2.39, "conduction_offset_eV": 0.76, "work_of_separation_J_per_m2": 0.29, "shortest_distance_across_A": 2.6, "interface_dipole_eV": -1.32, "alignment": "straddling (type I), with the lower conduction edge in GaP and the higher valence edge in GaP"}, "standard_errors": {}, "definitions": {"valence_offset_eV": "The film's valence edge less the substrate's.", "conduction_offset_eV": "The film's conduction edge less the substrate's.", "work_of_separation_J_per_m2": "The energy to part the interface into two relaxed slabs, with the film still strained.", "shortest_distance_across_A": "The shortest distance between an atom of the substrate and one of the film.", "interface_dipole_eV": "How far joining raises the film's levels against the substrate's, from where a common vacuum level puts them."}, "search": ["the learned potential PET-MAD, with D3's dispersion, relaxed 32 placings of 2 pairs of endings, and has a work of separation of 0.31 J/m² for this one", "GaP(100) is made neutral by a partly filled outer plane, and ends, before relaxing and in 2 cells of its face, in Ga, P₂ at 1.4 Å, Ga₂ at 2.7 Å", "RbBr ends, before relaxing and in one cell of its face, in RbBr, RbBr at 3.4 Å"], "other_endings": ["in the same DFT with GaP ending in P, Ga₂ at 1.4 Å, P₂ at 2.7 Å, which ranks 0.48 J/m² behind: valence offset −0.33 eV, conduction offset +2.82 eV, dipole −0.67 eV and work of separation 0.18 J/m², with a bare ionisation energy of 6.70 eV for GaP and Br–P nearest across (its joined cell's furthest atom, of P, moved 0.64 Å; less sure, for states deep in a bare slab's gap)"], "bonding": "shortest distance across 2.60 Å (Br–Ga, the film's atom first); contacts within 1.17 times their covalent radii and 0.7 Å of both atoms' shortest: Br–Ga 1.7 per nm² at 2.60–2.61 Å, Rb–P 2.5 per nm² at 3.44–3.76 Å, Rb–Ga 1.7 per nm² at 3.60–3.63 Å", "structure": {"cell_A": [[7.685, 7.685, 0.0], [-7.685, 7.685, 0.0], [0.0, 0.0, 50.4]], "symbols": "Ga P P Ga Ga P P Ga Ga P P Ga Ga P P Ga Ga P P Ga Ga P P Ga Ga P P Ga Ga P P Ga Ga P P Ga Ga P P Ga Ga P P Ga Ga P P Ga Ga P P Ga Ga P P Ga Ga P P Ga Ga P P Ga Ga P P Ga Ga P P Ga Ga P P Ga Ga P P Ga Ga P P Ga Ga P P Ga Ga P P Ga Ga P P Ga Ga P P Ga Ga P P Ga Ga P P Ga Ga P P Ga Rb Br Rb Br Rb Br Rb Br Rb Br Rb Br Rb Br Rb Br Rb Br Rb Br Rb Br Rb Br Rb Br Rb Br Rb Br Rb Br Rb Br Rb Br Rb Br Rb Br Rb Br Rb Br Rb Br Rb Br Rb Br Rb Br Rb Br Rb Br Rb Br Rb Br", "substrate_atoms": 112, "positions_from_the_learned_potential_A": [[-1.92, 5.77, 6.58], [-1.92, 3.59, 6.71], [1.92, 4.1, 6.71], [-3.84, 3.84, 8.16], [0.0, 3.84, 8.16], [-0.0, 5.76, 9.54], [0.01, 1.92, 9.54], [-5.76, 9.61, 10.9], [-1.92, 1.92, 10.89], [-1.92, 3.84, 12.25], [1.92, 3.84, 12.25], [-0.0, 0.0, 13.61], [0.0, 3.84, 13.61], [0.0, 5.76, 14.97], [0.0, 1.92, 14.97], [-1.92, 5.76, 16.33], [-1.92, 1.92, 16.33], [-1.92, 3.84, 17.69], [1.92, 3.84, 17.69], [-0.0, 15.36, 19.05], [-0.0, 3.85, 19.04], [0.02, 5.76, 20.41], [-0.02, 1.93, 20.38], [1.92, 1.93, 21.72], [1.99, 5.79, 21.78], [-2.18, 3.83, 23.22], [2.17, 3.83, 23.19], [0.0, 3.86, 23.12], [1.92, 1.92, 6.58], [-5.76, 7.43, 6.71], [-1.92, 7.94, 6.71], [-7.68, 7.68, 8.16], [-3.84, 7.68, 8.16], [-3.84, 9.61, 9.54], [-3.84, 5.76, 9.54], [-1.92, 5.76, 10.9], [-5.76, 5.76, 10.89], [-5.76, 7.69, 12.25], [-1.92, 7.69, 12.25], [-3.84, 3.84, 13.61], [-3.84, 7.69, 13.61], [-3.84, 9.61, 14.97], [-3.84, 5.76, 14.97], [-5.76, 9.61, 16.33], [-5.76, 5.76, 16.33], [-5.76, 7.69, 17.69], [-1.92, 7.69, 17.69], [3.85, 11.53, 19.05], [-3.84, 7.68, 19.04], [-3.82, 9.6, 20.38], [-3.87, 5.77, 20.41], [-1.92, 5.76, 21.77], [-1.89, 9.64, 21.78], [-6.02, 7.71, 23.19], [-1.67, 7.69, 23.22], [-3.85, 7.67, 23.12], [1.92, 9.61, 6.58], [1.93, 7.43, 6.71], [5.77, 7.94, 6.71], [0.0, 7.68, 8.16], [3.85, 7.68, 8.16], [3.84, 9.61, 9.54], [3.85, 5.76, 9.54], [-1.92, 13.45, 10.9], [1.92, 5.76, 10.89], [1.92, 7.69, 12.25], [5.76, 7.69, 12.25], [3.84, 3.84, 13.61], [3.84, 7.69, 13.61], [3.84, 9.61, 14.97], [3.84, 5.76, 14.97], [1.92, 9.61, 16.33], [1.92, 5.76, 16.33], [1.92, 7.69, 17.69], [5.76, 7.69, 17.69], [3.85, 3.86, 19.05], [3.84, 7.69, 19.04], [3.83, 9.6, 20.39], [3.87, 5.78, 20.39], [-1.92, 13.45, 21.81], [5.74, 9.57, 21.78], [1.72, 7.69, 23.2], [6.02, 7.68, 23.22], [3.87, 7.88, 23.81], [5.76, 5.77, 6.58], [-1.92, 11.28, 6.71], [1.92, 11.78, 6.71], [-3.84, 11.53, 8.16], [0.0, 11.53, 8.16], [-0.0, 13.45, 9.54], [0.01, 9.6, 9.54], [1.93, 9.61, 10.9], [-1.92, 9.61, 10.89], [-1.92, 11.53, 12.25], [1.92, 11.53, 12.25], [0.0, 7.69, 13.61], [0.0, 11.53, 13.61], [0.0, 13.45, 14.97], [0.0, 9.61, 14.97], [-1.92, 13.45, 16.33], [-1.92, 9.61, 16.33], [-1.92, 11.53, 17.69], [1.92, 11.53, 17.69], [-0.0, 7.69, 19.05], [0.0, 11.53, 19.04], [-0.03, 13.44, 20.4], [0.01, 9.62, 20.39], [1.92, 9.61, 21.78], [1.85, 13.42, 21.79], [-2.19, 11.54, 23.22], [2.11, 11.52, 23.21], [-0.04, 11.31, 23.81], [-6.55, 7.17, 43.82], [-0.4, 2.56, 43.82], [-0.39, 2.57, 40.4], [-6.55, 7.17, 40.39], [-6.55, 7.17, 36.96], [-0.4, 2.56, 36.96], [-0.4, 2.56, 33.52], [-6.55, 7.17, 33.52], [-6.53, 7.19, 30.15], [-0.46, 2.55, 30.04], [-0.33, 2.53, 26.51], [-6.62, 7.14, 26.9], [-1.94, 5.63, 43.82], [-3.47, 8.71, 43.82], [-3.46, 8.72, 40.4], [-1.94, 5.63, 40.39], [-1.94, 5.63, 36.96], [-3.47, 8.71, 36.96], [-3.47, 8.71, 33.52], [-1.94, 5.63, 33.52], [-1.94, 5.66, 30.13], [-3.44, 8.76, 30.04], [-3.56, 8.79, 26.54], [-1.94, 5.69, 26.85], [-0.4, 10.24, 43.82], [-1.94, 13.32, 43.82], [-1.93, 13.33, 40.4], [-0.41, 10.24, 40.39], [-0.4, 10.24, 36.96], [-1.94, 13.32, 36.96], [-1.94, 13.32, 33.52], [-0.4, 10.24, 33.52], [-0.4, 10.3, 30.04], [-1.95, 13.34, 30.03], [-1.97, 13.36, 26.5], [-0.19, 10.38, 26.23], [4.21, 8.71, 43.82], [2.67, 11.78, 43.82], [2.69, 11.79, 40.4], [4.21, 8.71, 40.39], [4.21, 8.71, 36.96], [2.67, 11.78, 36.96], [2.67, 11.78, 33.52], [4.21, 8.71, 33.52], [4.2, 8.7, 30.05], [2.67, 11.75, 30.04], [2.84, 11.99, 26.53], [4.0, 8.7, 26.27], [2.67, 4.1, 43.82], [1.14, 7.17, 43.82], [1.15, 7.18, 40.4], [2.67, 4.1, 40.39], [2.67, 4.1, 36.96], [1.14, 7.17, 36.96], [1.14, 7.17, 33.52], [2.67, 4.1, 33.52], [2.62, 4.12, 30.16], [1.12, 7.25, 30.03], [0.98, 7.06, 26.49], [2.71, 4.18, 26.92]], "relaxed_positions_A": [[-1.92, 5.77, 6.58], [-1.92, 3.59, 6.71], [1.92, 4.1, 6.71], [-3.84, 3.84, 8.16], [0.0, 3.84, 8.16], [-0.0, 5.76, 9.54], [0.01, 1.92, 9.54], [-5.76, 9.61, 10.9], [-1.92, 1.92, 10.89], [-1.92, 3.84, 12.25], [1.92, 3.84, 12.25], [0.0, 0.0, 13.61], [0.0, 3.84, 13.61], [0.0, 5.76, 14.97], [0.0, 1.92, 14.97], [-1.92, 5.76, 16.33], [-1.92, 1.92, 16.33], [-1.92, 3.84, 17.69], [1.92, 3.84, 17.69], [-0.0, 15.36, 19.04], [-0.0, 3.85, 19.04], [0.02, 5.77, 20.41], [-0.02, 1.92, 20.39], [1.92, 1.92, 21.73], [1.97, 5.8, 21.78], [-2.17, 3.83, 23.23], [2.18, 3.83, 23.19], [0.0, 3.88, 23.2], [1.92, 1.92, 6.58], [-5.76, 7.43, 6.71], [-1.92, 7.94, 6.71], [-7.68, 7.68, 8.16], [-3.84, 7.68, 8.16], [-3.84, 9.61, 9.54], [-3.84, 5.76, 9.54], [-1.92, 5.76, 10.9], [-5.76, 5.76, 10.89], [-5.76, 7.69, 12.25], [-1.92, 7.69, 12.25], [-3.84, 3.84, 13.61], [-3.84, 7.69, 13.61], [-3.84, 9.61, 14.97], [-3.84, 5.76, 14.97], [-5.76, 9.61, 16.33], [-5.76, 5.76, 16.33], [-5.76, 7.69, 17.69], [-1.92, 7.69, 17.69], [3.84, 11.52, 19.05], [-3.84, 7.68, 19.04], [-3.83, 9.61, 20.39], [-3.87, 5.76, 20.41], [-1.92, 5.76, 21.77], [-1.9, 9.63, 21.78], [-6.02, 7.7, 23.2], [-1.67, 7.69, 23.23], [-3.85, 7.66, 23.19], [1.92, 9.61, 6.58], [1.93, 7.43, 6.71], [5.77, 7.94, 6.71], [0.0, 7.68, 8.16], [3.85, 7.68, 8.16], [3.84, 9.61, 9.54], [3.85, 5.76, 9.54], [-1.92, 13.45, 10.9], [1.92, 5.76, 10.89], [1.92, 7.69, 12.25], [5.76, 7.69, 12.25], [3.84, 3.84, 13.61], [3.84, 7.69, 13.61], [3.84, 9.61, 14.97], [3.84, 5.76, 14.97], [1.92, 9.61, 16.33], [1.92, 5.76, 16.33], [1.92, 7.69, 17.69], [5.76, 7.69, 17.69], [3.85, 3.86, 19.04], [3.84, 7.69, 19.04], [3.83, 9.6, 20.4], [3.87, 5.78, 20.4], [-1.92, 13.45, 21.81], [5.75, 9.58, 21.78], [1.72, 7.69, 23.22], [6.02, 7.68, 23.23], [3.87, 7.88, 23.82], [5.76, 5.77, 6.58], [-1.92, 11.28, 6.71], [1.92, 11.78, 6.71], [-3.84, 11.53, 8.16], [0.0, 11.53, 8.16], [-0.0, 13.45, 9.54], [0.01, 9.6, 9.54], [1.93, 9.61, 10.9], [-1.92, 9.61, 10.89], [-1.92, 11.53, 12.25], [1.92, 11.53, 12.25], [0.0, 7.69, 13.61], [0.0, 11.53, 13.61], [0.0, 13.45, 14.97], [0.0, 9.61, 14.97], [-1.92, 13.45, 16.33], [-1.92, 9.61, 16.33], [-1.92, 11.53, 17.69], [1.92, 11.53, 17.69], [-0.0, 7.69, 19.05], [-0.0, 11.53, 19.04], [-0.02, 13.44, 20.4], [0.01, 9.61, 20.4], [1.92, 9.61, 21.79], [1.86, 13.42, 21.79], [-2.17, 11.54, 23.23], [2.11, 11.52, 23.22], [-0.03, 11.31, 23.83], [-6.55, 7.18, 43.79], [-0.4, 2.57, 43.79], [-0.39, 2.58, 40.37], [-6.56, 7.18, 40.37], [-6.55, 7.18, 36.93], [-0.4, 2.57, 36.93], [-0.4, 2.57, 33.49], [-6.55, 7.18, 33.49], [-6.53, 7.19, 30.14], [-0.45, 2.55, 30.04], [-0.34, 2.53, 26.55], [-6.61, 7.14, 26.88], [-1.94, 5.65, 43.79], [-3.48, 8.72, 43.79], [-3.47, 8.73, 40.37], [-1.95, 5.65, 40.37], [-1.94, 5.65, 36.93], [-3.48, 8.72, 36.93], [-3.48, 8.72, 33.49], [-1.94, 5.65, 33.49], [-1.94, 5.66, 30.12], [-3.44, 8.76, 30.05], [-3.55, 8.8, 26.6], [-1.93, 5.68, 26.83], [-0.4, 10.26, 43.79], [-1.94, 13.33, 43.79], [-1.93, 13.34, 40.37], [-0.41, 10.26, 40.37], [-0.4, 10.26, 36.93], [-1.94, 13.33, 36.93], [-1.94, 13.33, 33.49], [-0.4, 10.26, 33.49], [-0.4, 10.3, 30.03], [-1.95, 13.34, 30.02], [-1.96, 13.36, 26.52], [-0.19, 10.36, 26.25], [4.21, 8.72, 43.79], [2.67, 11.8, 43.79], [2.68, 11.8, 40.37], [4.2, 8.72, 40.37], [4.21, 8.72, 36.93], [2.67, 11.79, 36.93], [2.67, 11.79, 33.49], [4.21, 8.72, 33.49], [4.2, 8.7, 30.04], [2.68, 11.75, 30.03], [2.83, 11.98, 26.55], [4.01, 8.71, 26.29], [2.67, 4.11, 43.79], [1.13, 7.18, 43.79], [1.14, 7.19, 40.37], [2.66, 4.11, 40.37], [2.67, 4.11, 36.93], [1.13, 7.18, 36.93], [1.13, 7.18, 33.49], [2.67, 4.11, 33.49], [2.63, 4.13, 30.15], [1.12, 7.25, 30.02], [0.99, 7.07, 26.52], [2.7, 4.17, 26.9]], "largest_force_eV_per_A": 0.053}, "notes_on_the_results": {"warnings": ["GaP's bare levels, and so the dipole, are those of its partly filled plane, and may be far from a real surface's. So may the line-up, where the crystals hardly bond.", "The joined cell has rearranged, moving an atom of Ga in GaP by 1.3 Å, and another search could end elsewhere."]}, "run_times": ["structure search with the learned potential PET-MAD and D3 (172 atoms): 258 s on 16 vCPUs (Intel Xeon).", "r²SCAN+rVV10 potentials and edges of a bulk crystal in our DFT code, 2 runs (2 atoms): 3 to 4 s each on 16 vCPUs (AMD EPYC).", "HSE06 band edges of a bulk crystal in our DFT code, 2 runs (2 atoms): 5 to 8 s each on 16 vCPUs (AMD EPYC, Intel Xeon).", "r²SCAN+rVV10 relaxation of a slab in our DFT code, 5 runs (60 to 172 atoms): 46 to 810 s each on 16 vCPUs (AMD EPYC, Intel Xeon).", "r²SCAN+rVV10 single point of a slab in our DFT code, 5 runs (60 to 172 atoms): 33 to 145 s each on 16 vCPUs (AMD EPYC, Intel Xeon)."]}